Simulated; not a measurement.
{"formula": "GdAtBr2", "space_group": "C2/m", "property": "magnetic ground state among collinear orders", "method": {"name": "r²SCAN+rVV10", "program": "dft", "known_error": "On compounds whose moments are Gd's in our tests, it told rightly whether a magnet has a net moment or is an antiferromagnet in 74 of 88, and gave a net moment to 14 of the 68 antiferromagnets."}, "notes": ["The moments are spins alone, and a site's is that within a sphere whose radius is about 0.4 of its atom's shortest bond.", "The values with spin–orbit coupling rest on a further run, with no atom moved and the spins started along c. All the others leave it out.", "Nearly all the compounds of At from which the hull is built are copies of like elements' compounds, so a missing competing phase is likelier than usual.", "Spin–orbit coupling, left out unless a result names it, is strong in At. In our r²SCAN tests it raised four astatides' formation energies by 0.2 eV per At atom, lowered KAtF₄'s by as much, and narrowed the astatides' gaps by up to 0.9 eV.", "The gap of a halide in r²SCAN+rVV10 is typically 25 to 35% too narrow, by our tests.", "With spin–orbit coupling a gap in r²SCAN+rVV10 is usually too narrow, so it needn't be nearer the real one than the gap without."], "caution": "Some of these results are doubtful; see the notes after them.", "structure": {"cell": {"a": 7.117, "b": 13.249, "c": 6.873, "beta": 104.04}, "sites": [["Gd", "4g", 0, 0.168, 0], ["At", "4i", 0.2332, 0, 0.2794], ["Br", "8j", 0.2685, 0.1831, 0.7593]], "relaxed_in": "r²SCAN+rVV10", "starting_structure": "a guess, made by putting other elements into another crystal's structure, with its cell estimated from like compounds, by learned potentials and a fit to DFT's volumes"}, "values": {"magnetic_order": "antiferromagnetic", "kind_of_order_is_decided_in_this_method": true, "net_moment_μB_per_formula_unit": 0.0, "site_moments_μB": {"Gd": [6.98, -6.98]}, "with_spin_orbit": {"sizes_of_spin_moments_μB": {"Gd": 6.95}}, "without_it_on_the_same_k_points": {"sizes_of_spin_moments_μB": {"Gd": 6.98}}, "list_of_orders": [{"order": "spins opposed in all of the Gd–Gd pairs at 4.17 Å, all at 4.45 Å and all at 6.89 Å", "energy_meV_per_magnetic_atom": -1.6}, {"order": "the ground state's order (spins opposed in all of the Gd–Gd pairs at 4.17 Å, all at 4.45 Å and none at 6.89 Å)", "energy_meV_per_magnetic_atom": -1.5}, {"order": "spins opposed in all of the Gd–Gd pairs at 4.17 Å, none at 4.45 Å and all at 6.89 Å", "energy_meV_per_magnetic_atom": -1.3}, {"order": "spins opposed in all of the Gd–Gd pairs at 4.17 Å, none at 4.45 Å and none at 6.89 Å", "energy_meV_per_magnetic_atom": -1.3}, {"order": "parallel spins", "energy_meV_per_magnetic_atom": 0}]}, "ground_state": {"method": "r²SCAN+rVV10", "program": "dft", "energy_above_hull_meV_per_atom": 23}, "notes_on_the_results": {"notes": ["By their coarse meshes of k-points, the list's energies can be several meV off.", "Spins are opposed in all of the Gd–Gd pairs at 4.17 Å and in all at 4.45 Å. The spins form alternating (010) layers, 2.2 to 4.5 Å apart.", "This is the lowest state found from 12 collinear starts. The list's distances and energies, per Gd, are from rougher runs with fewer k-points, on the structure relaxed from parallel spins. With the two compared states relaxed and with the full k-points, this state lies 1.5 meV per Gd below parallel spins. The list leaves out further states, from −1.0 up."]}}